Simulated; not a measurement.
{"material": "Fm-3m CaF₂(110) on P-31m SrSb₂O₆(11-20)", "family": "junctions of semiconductors and insulators", "design": {"substrate": "SrSb2O6", "film": "CaF2", "fit": 1}, "method": "One abrupt interface between two stoichiometric slabs in vacuum, at 0 K, with the film strained to the substrate. Indices are on the axes of each space group's standard setting. Each crystal was relaxed beforehand in r²SCAN+rVV10 in VASP. The learned potential PET-MAD ranked its faces and endings, and with D3 chose the arrangement, and but for magnetic metals and some other magnets set the film's thinning and inner displacements and each slab's far face, which DFT holds as they are. r²SCAN+rVV10 in our DFT code (PAW, 480 eV, dipole correction) relaxed up to 6 Å on each side of the interface, and the same atoms of each slab alone, for up to three pairs of endings. The values are those of the pair with the highest work of separation less the cost of its two cuts, which is the potential's less what the bare slabs gain in DFT. Band edges are those of the unstrained bulk crystals in HSE06, plus any spin–orbit shift from r²SCAN in VASP, lined up by the atoms' potentials in each slab's middle, and followed to the interface along any field there.", "check_against_measurements": {"summary": "The valence offsets were compared with published measurements on 103 pairs, whatever face was measured, and the conduction offsets on 40, many of them derived from measured gaps. They were 0.91 and 0.93 eV off (root mean square). Half of the valence offsets were within 0.38 eV, but 19 missed by over 1 eV, and the worst by 3.9 eV. Sorted afterwards, those with a face that is said to be made neutral by a partly filled plane, or with a warning of a field, did no better than predicting no change, and those with a gap of over 6 eV were about 1.2 eV off. The work and the dipole are unchecked. About a fifth of the library was added after this comparison: most of its magnets, ordered alloys and semimetals, every crystal of over 24 atoms, and those with Pr, Nd or a noble gas.", "properties": {"valence offset": {"bar": "missed, with a mean error in a change of 0.92 eV, against a bar of 0.35 and 1.76 for predicting no change", "least_change_taken_as_resolved": "0.95 eV"}, "conduction offset": {"bar": "missed, with a mean error in a change of 0.70 eV, against a bar of 0.35 and 1.42 for predicting no change", "least_change_taken_as_resolved": "0.95 eV"}}}, "known_limit": "Our DFT code often warns that a k-mesh, which is shifted off Γ, lacks the crystal's symmetry. For 107 bulk crystals with that warning, the HSE06 gaps were within 0.1 eV of VASP's. Its effect on the slabs is untested.", "warnings": ["Nothing tests how far the two crystals would react in time, or whether this interface could be grown. Other faces, endings or oxygen contents can give very different values."], "caution": "Some of these results are doubtful; see the notes after them.", "substrate": {"formula": "SrSb2O6", "space_group": "P-31m", "lattice_lengths_A": [5.286, 5.286, 5.347], "face": "(11-20)", "cells_in_the_ending": 1, "outer_planes_before_relaxing": "O₂, O at 0.3 Å, SrSb₂ at 1.0 Å, O at 1.6 Å", "on_the_relaxed_bare_face": "each element's outermost atom lies at a depth of 0.0 Å for O, 1.0 Å for Sr and 1.1 Å for Sb", "hse06_gap_eV": 4.86, "r2scan_rvv10_gap_without_spin_orbit_coupling_eV": 3.7, "spin_orbit_coupling_included": true, "bare_ionisation_energy_eV": 8.85, "bare_electron_affinity_eV": 3.99}, "film": {"formula": "CaF2", "space_group": "Fm-3m", "lattice_lengths_A": [5.427, 5.427, 5.427], "face": "(110)", "cells_in_the_ending": 1, "outer_planes_before_relaxing": "CaF₂, CaF₂ at 1.9 Å", "on_the_relaxed_bare_face": "each element's outermost atom lies at a depth of 0.0 Å for F and 0.2 Å for Ca", "note": "The lattice lengths are the unstrained crystal's, and the bare levels the strained film's.", "hse06_gap_eV": 9.49, "r2scan_rvv10_gap_without_spin_orbit_coupling_eV": 7.94, "spin_orbit_coupling_included": false, "bare_ionisation_energy_eV": 8.84, "bare_electron_affinity_eV": -0.65}, "fit": "5 cells of CaF₂(110) on 2 of SrSb₂O₆(11-20), with [001] along [0001], in 97.9 Å² and 276 atoms; the film is strained by −1.5% and −4.6% in the plane and +3.1% along its normal", "values": {"valence_offset_eV": -1.89, "conduction_offset_eV": 2.74, "work_of_separation_J_per_m2": 0.9, "shortest_distance_across_A": 2.0, "interface_dipole_eV": -1.9, "alignment": "straddling (type I), with the lower conduction edge in SrSb₂O₆ and the higher valence edge in SrSb₂O₆"}, "standard_errors": {}, "definitions": {"valence_offset_eV": "The film's valence edge less the substrate's.", "conduction_offset_eV": "The film's conduction edge less the substrate's.", "work_of_separation_J_per_m2": "The energy to part the interface into two relaxed slabs, with the film still strained.", "shortest_distance_across_A": "The shortest distance between an atom of the substrate and one of the film.", "interface_dipole_eV": "How far joining raises the film's levels against the substrate's, from where a common vacuum level puts them."}, "search": ["the learned potential PET-MAD, with D3's dispersion, relaxed 32 placings, and has a work of separation of 0.94 J/m² for this one", "SrSb₂O₆ ends, before relaxing and in one cell of its face, in O₂, O at 0.3 Å, SrSb₂ at 1.0 Å, O at 1.6 Å", "CaF₂ ends, before relaxing and in one cell of its face, in CaF₂, CaF₂ at 1.9 Å"], "other_endings": [], "bonding": "shortest distance across 2.00 Å (F–Sb, the film's atom first); contacts within 1.17 times their covalent radii and 0.7 Å of both atoms' shortest: F–Sb 3.1 per nm² at 2.00–2.12 Å, Ca–O 7.1 per nm² at 2.23–2.83 Å, F–Sr 1.0 per nm² at 2.86 Å", "structure": {"cell_A": [[5.347, 0.0, 0.0], [0.0, 18.312, 0.0], [0.0, 0.0, 51.2]], "symbols": "O O O Sr Sb Sb O O O O O O Sr Sb Sb O O O O O O Sr Sb Sb O O O O O O Sr Sb Sb O O O O O O Sr Sb Sb O O O O O O Sr Sb Sb O O O O O O Sr Sb Sb O O O O O O Sr Sb Sb O O O O O O Sr Sb Sb O O O O O O Sr Sb Sb O O O O O O Sr Sb Sb O O O O O O Sr Sb Sb O O O O O O Sr Sb Sb O O O O O O Sr Sb Sb O O O Ca F F Ca F F Ca F F Ca F F Ca F F Ca F F Ca F F Ca F F Ca F F Ca F F Ca F F Ca F F Ca F F Ca F F Ca F F Ca F F Ca F F Ca F F Ca F F Ca F F Ca F F Ca F F Ca F F Ca F F Ca F F Ca F F Ca F F Ca F F Ca F F Ca F F Ca F F Ca F F Ca F F Ca F F Ca F F Ca F F Ca F F Ca F F Ca F F Ca F F Ca F F Ca F F Ca F F Ca F F Ca F F Ca F F Ca F F Ca F F Ca F F Ca F F", "substrate_atoms": 126, "positions_from_the_learned_potential_A": [[1.59, 1.7, 6.73], [1.59, 7.45, 6.72], [1.15, 4.58, 7.31], [0.12, 9.15, 7.74], [2.3, 6.11, 7.79], [2.3, 3.04, 7.79], [3.58, 4.58, 8.05], [3.7, 7.31, 8.72], [3.7, 1.84, 8.72], [1.46, 6.31, 9.55], [1.46, 2.85, 9.55], [1.57, 9.15, 9.76], [5.22, 4.58, 10.31], [2.68, 1.53, 10.41], [2.68, 7.62, 10.41], [3.81, 9.15, 11.02], [3.79, 2.85, 11.41], [3.79, 6.3, 11.41], [1.57, 1.73, 12.07], [1.57, 7.43, 12.07], [1.57, 4.58, 12.41], [0.0, 9.16, 13.06], [2.67, 6.1, 13.06], [2.67, 3.05, 13.06], [3.78, 4.58, 13.71], [3.78, 7.43, 14.06], [3.78, 1.73, 14.06], [1.57, 6.3, 14.71], [1.57, 2.85, 14.71], [1.57, 9.16, 15.06], [0.0, 4.58, 15.71], [2.67, 1.53, 15.71], [2.67, 7.63, 15.71], [3.78, 9.16, 16.36], [3.78, 2.85, 16.7], [3.78, 6.3, 16.7], [1.57, 1.73, 17.35], [1.57, 7.43, 17.35], [1.57, 4.58, 17.7], [0.0, 9.16, 18.35], [2.67, 6.1, 18.35], [2.67, 3.05, 18.35], [3.78, 4.58, 19.0], [3.75, 7.48, 19.3], [3.76, 1.71, 19.34], [1.54, 6.32, 19.97], [1.54, 2.83, 19.98], [1.5, 9.2, 20.36], [0.05, 4.55, 20.98], [2.67, 1.53, 21.02], [2.63, 7.68, 20.92], [3.73, 9.16, 21.63], [3.73, 2.99, 21.88], [3.83, 6.37, 21.86], [1.6, 1.81, 22.71], [1.5, 7.37, 22.54], [1.6, 4.61, 23.04], [0.03, 0.05, 23.7], [2.76, 6.14, 23.48], [2.81, 3.08, 23.67], [3.8, 4.72, 24.33], [3.35, 7.42, 24.7], [3.98, 1.86, 24.46], [1.59, 10.86, 6.73], [1.59, 16.6, 6.72], [1.15, 13.73, 7.31], [0.12, 18.31, 7.74], [2.3, 15.27, 7.79], [2.3, 12.19, 7.79], [3.58, 13.73, 8.05], [3.7, 16.47, 8.72], [3.7, 11.0, 8.72], [1.46, 15.46, 9.55], [1.46, 12.01, 9.55], [1.57, 18.31, 9.76], [5.22, 13.73, 10.31], [2.68, 10.69, 10.41], [2.68, 16.78, 10.41], [3.81, 18.31, 11.02], [3.79, 12.0, 11.41], [3.79, 15.46, 11.41], [1.57, 10.88, 12.07], [1.57, 16.59, 12.07], [1.57, 13.73, 12.41], [0.0, 18.31, 13.06], [2.67, 15.26, 13.06], [2.67, 12.21, 13.06], [3.78, 13.73, 13.71], [3.78, 16.59, 14.06], [3.78, 10.88, 14.06], [1.57, 15.46, 14.71], [1.57, 12.01, 14.71], [1.57, 18.31, 15.06], [0.0, 13.73, 15.71], [2.67, 10.68, 15.71], [2.67, 16.79, 15.71], [3.78, 18.31, 16.36], [3.78, 12.01, 16.7], [3.78, 15.46, 16.7], [1.57, 10.88, 17.35], [1.57, 16.59, 17.35], [1.57, 13.73, 17.7], [0.0, 18.31, 18.35], [2.67, 15.26, 18.35], [2.67, 12.21, 18.35], [3.78, 13.73, 19.0], [3.74, 16.62, 19.35], [3.73, 10.84, 19.34], [1.55, 15.46, 20.01], [1.54, 12.02, 19.99], [1.53, 18.3, 20.44], [0.09, 13.73, 21.12], [2.64, 10.73, 21.02], [2.67, 16.76, 21.05], [3.79, 0.01, 21.68], [3.79, 12.01, 21.95], [3.81, 15.38, 21.91], [1.54, 10.92, 22.69], [1.64, 16.49, 22.76], [1.73, 13.69, 23.16], [5.29, 9.06, 23.55], [2.92, 15.21, 23.7], [2.83, 12.1, 23.72], [3.98, 13.61, 24.33], [3.95, 16.59, 24.46], [3.74, 10.6, 24.47], [0.78, 7.83, 44.28], [2.09, 6.0, 44.47], [4.82, 6.0, 44.48], [3.45, 6.0, 42.55], [4.82, 7.83, 42.44], [2.09, 7.83, 42.44], [0.78, 7.83, 40.47], [2.16, 6.0, 40.5], [4.76, 6.0, 40.5], [3.46, 6.0, 38.51], [4.83, 7.83, 38.51], [2.08, 7.83, 38.51], [0.78, 7.83, 36.53], [2.15, 6.0, 36.53], [4.76, 6.0, 36.53], [3.46, 6.0, 34.56], [4.83, 7.83, 34.56], [2.08, 7.83, 34.56], [0.78, 7.83, 32.58], [2.15, 6.0, 32.58], [4.76, 6.0, 32.58], [3.51, 5.99, 30.51], [4.87, 7.85, 30.61], [2.14, 7.83, 30.45], [0.96, 7.97, 28.5], [2.47, 5.52, 28.31], [5.07, 6.14, 28.6], [3.98, 6.11, 26.57], [0.06, 8.18, 26.31], [2.84, 7.81, 27.38], [0.78, 11.49, 44.28], [2.09, 9.66, 44.47], [4.82, 9.66, 44.48], [3.45, 9.66, 42.55], [4.82, 11.49, 42.44], [2.09, 11.49, 42.44], [0.78, 11.49, 40.47], [2.16, 9.66, 40.5], [4.76, 9.66, 40.5], [3.46, 9.66, 38.51], [4.83, 11.49, 38.51], [2.08, 11.49, 38.51], [0.78, 11.49, 36.53], [2.15, 9.66, 36.53], [4.76, 9.66, 36.53], [3.46, 9.66, 34.56], [4.83, 11.49, 34.56], [2.08, 11.49, 34.56], [0.78, 11.49, 32.58], [2.15, 9.66, 32.58], [4.76, 9.66, 32.58], [3.48, 9.66, 30.58], [4.79, 11.5, 30.65], [2.06, 11.52, 30.58], [0.65, 11.58, 28.71], [2.18, 10.03, 28.36], [4.8, 9.64, 28.66], [3.63, 9.68, 26.57], [4.74, 11.58, 26.88], [1.93, 12.15, 25.53], [0.78, 15.15, 44.28], [2.09, 13.32, 44.47], [4.82, 13.32, 44.48], [3.45, 13.32, 42.55], [4.82, 15.15, 42.44], [2.09, 15.15, 42.44], [0.78, 15.15, 40.47], [2.16, 13.32, 40.5], [4.76, 13.32, 40.5], [3.46, 13.32, 38.51], [4.83, 15.16, 38.51], [2.08, 15.16, 38.51], [0.78, 15.16, 36.53], [2.15, 13.32, 36.53], [4.76, 13.32, 36.53], [3.46, 13.32, 34.56], [4.83, 15.16, 34.56], [2.08, 15.16, 34.56], [0.78, 15.16, 32.58], [2.15, 13.32, 32.58], [4.76, 13.32, 32.58], [3.42, 13.33, 30.68], [4.79, 15.16, 30.67], [2.06, 15.13, 30.61], [0.68, 15.17, 28.75], [2.04, 13.37, 28.38], [4.64, 13.38, 28.77], [3.57, 13.42, 26.66], [4.88, 15.15, 26.85], [2.16, 15.15, 25.66], [0.78, 0.5, 44.28], [2.09, 16.98, 44.47], [4.82, 16.98, 44.48], [3.45, 16.98, 42.55], [4.82, 0.5, 42.44], [2.09, 0.5, 42.44], [0.78, 0.51, 40.47], [2.16, 16.99, 40.5], [4.76, 16.99, 40.5], [3.46, 16.99, 38.51], [4.83, 0.51, 38.51], [2.08, 0.51, 38.51], [0.78, 0.51, 36.53], [2.15, 16.99, 36.53], [4.76, 16.99, 36.53], [3.46, 16.99, 34.56], [4.83, 0.51, 34.56], [2.08, 0.51, 34.56], [0.78, 0.51, 32.58], [2.15, 16.99, 32.58], [4.76, 16.99, 32.58], [3.46, 17.01, 30.62], [4.84, 0.49, 30.67], [2.09, 0.49, 30.51], [0.94, 0.45, 28.47], [2.2, 16.77, 28.51], [4.79, 17.06, 28.71], [3.59, 16.95, 26.65], [5.06, 0.31, 26.48], [2.31, 0.42, 26.68], [0.78, 4.17, 44.28], [2.09, 2.34, 44.47], [4.82, 2.33, 44.48], [3.45, 2.34, 42.55], [4.82, 4.17, 42.44], [2.09, 4.17, 42.44], [0.78, 4.17, 40.47], [2.16, 2.34, 40.5], [4.76, 2.34, 40.5], [3.46, 2.34, 38.51], [4.83, 4.17, 38.51], [2.08, 4.17, 38.51], [0.78, 4.17, 36.53], [2.15, 2.34, 36.53], [4.76, 2.34, 36.53], [3.46, 2.34, 34.56], [4.83, 4.17, 34.56], [2.08, 4.17, 34.56], [0.78, 4.17, 32.58], [2.15, 2.34, 32.58], [4.76, 2.34, 32.58], [3.48, 2.31, 30.6], [4.83, 4.16, 30.56], [2.1, 4.17, 30.63], [0.8, 4.1, 28.69], [2.26, 2.39, 28.52], [4.88, 2.18, 28.68], [3.71, 2.16, 26.68], [4.84, 4.11, 26.86], [1.84, 3.13, 25.41]], "relaxed_positions_A": [[1.59, 1.7, 6.73], [1.59, 7.45, 6.72], [1.15, 4.58, 7.31], [0.12, 9.15, 7.74], [2.3, 6.11, 7.79], [2.3, 3.04, 7.79], [3.58, 4.58, 8.05], [3.7, 7.31, 8.72], [3.7, 1.84, 8.72], [1.46, 6.31, 9.55], [1.46, 2.85, 9.55], [1.57, 9.15, 9.76], [5.22, 4.58, 10.31], [2.68, 1.53, 10.41], [2.68, 7.62, 10.41], [3.81, 9.15, 11.02], [3.79, 2.85, 11.41], [3.79, 6.3, 11.41], [1.57, 1.73, 12.07], [1.57, 7.43, 12.07], [1.57, 4.58, 12.41], [0.0, 9.16, 13.06], [2.67, 6.1, 13.06], [2.67, 3.05, 13.06], [3.78, 4.58, 13.71], [3.78, 7.43, 14.06], [3.78, 1.73, 14.06], [1.57, 6.3, 14.71], [1.57, 2.85, 14.71], [1.57, 9.16, 15.06], [0.0, 4.58, 15.71], [2.67, 1.53, 15.71], [2.67, 7.63, 15.71], [3.78, 9.16, 16.36], [3.78, 2.85, 16.7], [3.78, 6.3, 16.7], [1.57, 1.73, 17.35], [1.57, 7.43, 17.35], [1.57, 4.58, 17.7], [0.0, 9.16, 18.35], [2.67, 6.1, 18.35], [2.67, 3.05, 18.35], [3.78, 4.58, 19.0], [3.75, 7.47, 19.31], [3.75, 1.71, 19.35], [1.56, 6.32, 19.97], [1.54, 2.83, 19.98], [1.49, 9.2, 20.38], [0.05, 4.56, 20.97], [2.67, 1.54, 21.02], [2.63, 7.68, 20.92], [3.73, 9.17, 21.61], [3.74, 2.99, 21.87], [3.84, 6.41, 21.9], [1.62, 1.81, 22.71], [1.5, 7.37, 22.54], [1.6, 4.61, 23.06], [0.04, 0.05, 23.65], [2.74, 6.14, 23.49], [2.84, 3.09, 23.65], [3.83, 4.74, 24.3], [3.23, 7.4, 24.79], [3.99, 1.86, 24.45], [1.59, 10.86, 6.73], [1.59, 16.6, 6.72], [1.15, 13.73, 7.31], [0.12, 18.31, 7.74], [2.3, 15.27, 7.79], [2.3, 12.19, 7.79], [3.58, 13.73, 8.05], [3.7, 16.47, 8.72], [3.7, 11.0, 8.72], [1.46, 15.46, 9.55], [1.46, 12.01, 9.55], [1.57, 18.31, 9.76], [5.22, 13.73, 10.31], [2.68, 10.69, 10.41], [2.68, 16.78, 10.41], [3.81, 18.31, 11.02], [3.79, 12.0, 11.41], [3.79, 15.46, 11.41], [1.57, 10.88, 12.07], [1.57, 16.59, 12.07], [1.57, 13.73, 12.41], [0.0, 18.31, 13.06], [2.67, 15.26, 13.06], [2.67, 12.21, 13.06], [3.78, 13.73, 13.71], [3.78, 16.59, 14.06], [3.78, 10.88, 14.06], [1.57, 15.46, 14.71], [1.57, 12.01, 14.71], [1.57, 18.31, 15.06], [0.0, 13.73, 15.71], [2.67, 10.68, 15.71], [2.67, 16.79, 15.71], [3.78, 18.31, 16.36], [3.78, 12.01, 16.7], [3.78, 15.46, 16.7], [1.57, 10.88, 17.35], [1.57, 16.59, 17.35], [1.57, 13.73, 17.7], [0.0, 18.31, 18.35], [2.67, 15.26, 18.35], [2.67, 12.21, 18.35], [3.78, 13.73, 19.0], [3.74, 16.62, 19.35], [3.73, 10.85, 19.34], [1.56, 15.47, 20.0], [1.54, 12.02, 19.99], [1.53, 18.31, 20.45], [0.09, 13.74, 21.1], [2.63, 10.73, 21.0], [2.67, 16.76, 21.04], [3.78, 0.01, 21.66], [3.79, 12.0, 21.95], [3.81, 15.38, 21.9], [1.54, 10.93, 22.67], [1.64, 16.48, 22.74], [1.73, 13.69, 23.15], [5.31, 9.11, 23.47], [2.92, 15.21, 23.68], [2.83, 12.09, 23.7], [3.98, 13.6, 24.32], [3.94, 16.6, 24.44], [3.72, 10.59, 24.46], [0.77, 7.81, 44.23], [2.08, 5.98, 44.42], [4.81, 5.98, 44.43], [3.45, 5.98, 42.5], [4.81, 7.81, 42.39], [2.08, 7.81, 42.39], [0.77, 7.81, 40.42], [2.15, 5.98, 40.45], [4.75, 5.98, 40.45], [3.45, 5.98, 38.46], [4.82, 7.81, 38.46], [2.08, 7.81, 38.46], [0.77, 7.81, 36.49], [2.14, 5.98, 36.48], [4.75, 5.98, 36.48], [3.45, 5.98, 34.51], [4.82, 7.81, 34.51], [2.08, 7.81, 34.51], [0.77, 7.81, 32.53], [2.14, 5.98, 32.53], [4.75, 5.98, 32.53], [3.51, 5.97, 30.44], [4.85, 7.83, 30.58], [2.12, 7.8, 30.42], [0.95, 7.98, 28.48], [2.55, 5.36, 28.26], [5.14, 6.1, 28.58], [3.98, 6.06, 26.57], [0.08, 8.15, 26.3], [2.95, 7.75, 27.56], [0.77, 11.47, 44.23], [2.08, 9.64, 44.42], [4.81, 9.64, 44.43], [3.45, 9.64, 42.5], [4.81, 11.47, 42.39], [2.08, 11.47, 42.39], [0.77, 11.47, 40.42], [2.15, 9.64, 40.45], [4.75, 9.64, 40.45], [3.45, 9.64, 38.46], [4.82, 11.47, 38.46], [2.08, 11.47, 38.46], [0.77, 11.47, 36.49], [2.14, 9.64, 36.48], [4.75, 9.64, 36.48], [3.45, 9.64, 34.51], [4.82, 11.47, 34.51], [2.08, 11.47, 34.51], [0.77, 11.47, 32.53], [2.14, 9.64, 32.53], [4.75, 9.64, 32.53], [3.47, 9.63, 30.53], [4.78, 11.48, 30.61], [2.05, 11.48, 30.55], [0.65, 11.56, 28.67], [2.16, 10.03, 28.29], [4.81, 9.63, 28.65], [3.62, 9.6, 26.53], [4.69, 11.52, 26.88], [1.9, 12.15, 25.51], [0.77, 15.13, 44.23], [2.08, 13.3, 44.42], [4.81, 13.3, 44.43], [3.45, 13.3, 42.5], [4.81, 15.13, 42.39], [2.08, 15.13, 42.39], [0.77, 15.13, 40.42], [2.15, 13.3, 40.45], [4.75, 13.3, 40.45], [3.45, 13.3, 38.46], [4.82, 15.13, 38.46], [2.08, 15.13, 38.46], [0.77, 15.13, 36.49], [2.14, 13.3, 36.48], [4.75, 13.3, 36.48], [3.45, 13.3, 34.51], [4.82, 15.13, 34.51], [2.08, 15.13, 34.51], [0.77, 15.13, 32.53], [2.14, 13.3, 32.53], [4.75, 13.3, 32.53], [3.41, 13.31, 30.62], [4.78, 15.14, 30.63], [2.05, 15.11, 30.58], [0.69, 15.15, 28.71], [2.06, 13.35, 28.38], [4.66, 13.36, 28.74], [3.57, 13.39, 26.63], [4.87, 15.12, 26.85], [2.17, 15.14, 25.66], [0.77, 0.48, 44.23], [2.08, 16.96, 44.42], [4.81, 16.96, 44.43], [3.45, 16.96, 42.5], [4.81, 0.48, 42.39], [2.08, 0.48, 42.39], [0.77, 0.48, 40.42], [2.15, 16.96, 40.45], [4.75, 16.96, 40.45], [3.45, 16.97, 38.46], [4.82, 0.49, 38.46], [2.08, 0.48, 38.46], [0.77, 0.49, 36.49], [2.14, 16.97, 36.48], [4.75, 16.97, 36.48], [3.45, 16.97, 34.51], [4.82, 0.49, 34.51], [2.08, 0.48, 34.51], [0.77, 0.49, 32.53], [2.14, 16.97, 32.53], [4.75, 16.97, 32.53], [3.46, 16.98, 30.57], [4.82, 0.47, 30.64], [2.08, 0.46, 30.49], [0.94, 0.42, 28.45], [2.21, 16.75, 28.5], [4.8, 17.03, 28.69], [3.6, 16.93, 26.62], [5.06, 0.3, 26.48], [2.33, 0.4, 26.69], [0.77, 4.14, 44.23], [2.08, 2.31, 44.42], [4.81, 2.31, 44.43], [3.45, 2.31, 42.5], [4.81, 4.15, 42.39], [2.08, 4.15, 42.39], [0.77, 4.15, 40.42], [2.15, 2.32, 40.45], [4.75, 2.32, 40.45], [3.45, 2.32, 38.46], [4.82, 4.15, 38.46], [2.08, 4.15, 38.46], [0.77, 4.15, 36.49], [2.14, 2.32, 36.48], [4.75, 2.32, 36.48], [3.45, 2.32, 34.51], [4.82, 4.15, 34.51], [2.08, 4.15, 34.51], [0.77, 4.15, 32.53], [2.14, 2.32, 32.53], [4.75, 2.32, 32.53], [3.47, 2.29, 30.55], [4.82, 4.14, 30.53], [2.1, 4.15, 30.61], [0.81, 4.06, 28.66], [2.26, 2.36, 28.51], [4.88, 2.15, 28.66], [3.71, 2.15, 26.65], [4.88, 4.08, 26.84], [1.88, 3.13, 25.41]], "largest_force_eV_per_A": 0.037}, "notes_on_the_results": {"warnings": ["In the slab of CaF₂, the elements' potentials have shifted from the bulk's by amounts that differ by 0.29 eV, and their mean places its edges.", "The joined cell has rearranged, moving an atom of F in CaF₂ by 1.6 Å, and another search could end elsewhere.", "The crystals have begun to react or mix, and the values include that. These atoms have lost at least half of their shortest bonds to their own crystal, and are bonded to the other: 2 F of CaF₂ (from Ca to Sb)."]}, "run_times": ["structure search with the learned potential PET-MAD and D3 (276 atoms): 772 s on 16 vCPUs (Intel Xeon).", "r²SCAN+rVV10 potentials and edges of a bulk crystal in our DFT code, 2 runs (3 to 9 atoms): 5 to 9 s each on 16 vCPUs (AMD EPYC, Intel Xeon).", "HSE06 band edges of a bulk crystal in our DFT code, 2 runs (3 to 9 atoms): 5 to 9 s each on 16 vCPUs (AMD EPYC, Intel Xeon).", "r²SCAN+rVV10 relaxation of a slab in our DFT code, 3 runs (126 to 276 atoms): 175 to 1,740 s each on 16 vCPUs (AMD EPYC, Intel Xeon).", "r²SCAN+rVV10 single point of a slab in our DFT code, 3 runs (126 to 276 atoms): 114 to 599 s each on 16 vCPUs (AMD EPYC, Intel Xeon)."]}